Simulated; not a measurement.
{"property": "nucleation of a metal on a surface: a small cluster, flat against heaped", "metal": "Zn", "atoms": 5, "substrate": "bare GaN(10-10)", "series": ["Zn clusters on bare GaN(10-10), by the number of atoms", "Clusters of 5 atoms on bare GaN(10-10), by the metal", "Clusters of 5 Zn atoms, by the substrate"], "slab": "The slab was cut from the bulk crystal, with 4 bilayers and a bare, relaxed back. The lowest 2 are held. Its cell has 96 atoms.", "method": "Plane-wave PAW DFT, with a dipole correction, a 2×2 k-mesh and 0.03 eV of Gaussian smearing, from which the energies are extrapolated to none. r²SCAN+rVV10 (cutoff 510 eV) chose the structures. PBEsol (510 eV) and rev-vdW-DF2 (510 eV) relaxed those again wherever they give a value, with no wider search. All are on r²SCAN+rVV10's lattice. In the DFT code each final energy had a search for lower electronic states with collinear spins, which doesn't try every magnetic order. There is no spin–orbit, zero-point or thermal term, and no vibrations were calculated. The free atom is in each method's lowest state, which needn't be the real atom's.", "search": "The learned potentials PET-MAD-S v1.6.0 and PET-OMat-S v1.0.0 (with D3) and a third one relaxed 470 random, grown and altered starts, and any that split or came within 4.3 Å of its periodic image was dropped. r²SCAN+rVV10 at 450 eV on a 1×1 k-mesh shifted off Γ began to relax 23 of their low structures, and went on with 3, of which 2 had the full settings. A potential also chose some of the relaxations' steps, but every structure here ends on DFT's own forces (at most 0.06 eV/Å, or 0.08 in the other relaxed methods).", "definitions": "A cluster is heaped if an atom sits on top of others, or stands over 1.2 Å above one and clearly further from the slab, so an upright one counts. Any other is called flat, and can be tilted, puckered or even three-dimensional. Either may be a saddle. One under which a bond of the slab has parted counts apart, as reacted. Reactions, alloying and defects weren't searched for. But for their difference, the energies are of the lower of flat and heaped, and a positive binding is a gain.", "known_errors": "This method missed our own marks against measurements. In r²SCAN+rVV10, dimers' binding on metals had a median error of 47% (0.09 eV; always guessing the measured median gives 34%), too strong in 6 of 14, with the right sign in 10 of 11 changes over 0.1 eV. Lone atoms' binding, nearly all on metals, had a median error of 26% (0.53 eV; always guessing the measured median gives 15%), too strong in 21 of 26, with the right sign in 48 of 62 changes over 0.1 eV. Whether the flat cluster of six is the lower gave the observed wetting in 50 of 59 pairs, and wrongly said 'wets' in 9 and 'does not wet' in 0, while guessing that metals alone are wetted gets 50. No nitride, silica or passivated face was among these. A search of twice the effort from another seed, on 25 random pairs of this sort, ended over 0.1 eV lower for 8 of 129 structures and as much higher for 1 (by at most 1.2 eV, or 11% of that one's binding against free atoms). It found 6 forms that the first hadn't, and missed 3. With a denser mesh (and a metal one layer thicker) or a wider sheet, the binding per atom of 12 clusters of four against free atoms moved by at most 0.09 eV (2%). Heaped less flat moved by at most 0.11 eV (10% of its mean size), but for one case whose new search missed the lowest heap, by 2.0 eV.", "energies_eV": {"heaped less flat, for the whole cluster (positive if flat is lower)": {"r²SCAN+rVV10": 1.13, "PBEsol": 1.04, "rev-vdW-DF2": 0.63}, "binding per atom, against lone adatoms": {"r²SCAN+rVV10": 0.26, "PBEsol": 0.28, "rev-vdW-DF2": 0.15}, "binding of the last atom, against a lone adatom": {"r²SCAN+rVV10": 0.7, "PBEsol": 0.73, "rev-vdW-DF2": 0.43}, "energy per atom over the bulk metal": {"r²SCAN+rVV10": 0.23, "PBEsol": 0.28, "rev-vdW-DF2": 0.12}, "binding per atom, against free atoms": {"r²SCAN+rVV10": 1.46, "PBEsol": 1.3, "rev-vdW-DF2": 0.99}, "binding against two clusters, of 3 and 2 atoms": {"r²SCAN+rVV10": 1.21, "PBEsol": 1.18, "rev-vdW-DF2": 0.68}}, "agreement_on_the_sign": {"heaped less flat, for the whole cluster (positive if flat is lower)": "all 3 methods agree", "binding per atom, against lone adatoms": "all 3 methods agree"}, "structures_in_r²SCAN+rVV10": {"surface_cell_ang": [[10.85, 0.0], [-4.94, 9.09]], "flat": {"shape": "planar", "raised_atoms": 0, "distances_between_neighbours_ang": [2.39, 2.42, 2.44, 2.46, 2.53], "each_atom's_nearest_in_the_slab_ang": ["N 1.95", "N 1.97", "Ga 2.63, Ga 2.64", "N 2.03", "N 2.07"], "heights_over_the_clean_slab's_highest_atom_but_H_ang": [1.68, 1.74, 2.21, 1.89, 1.63], "largest_move_of_a_slab_atom_but_H_ang": 0.49, "bader_charge_e": 1.33, "atoms'_Hirshfeld_moments_muB": [0.0, 0.0, 0.0, 0.0, 0.0], "moment_of_the_cell_muB": 0.0, "highest_filled_and_lowest_empty_level_on_the_mesh_from_the_vacuum_eV": [-4.43, -3.57], "binding_within_the_cluster_lifted_off_and_frozen_eV": 0.6, "binding_of_that_frozen_cluster_to_the_slab_eV": 6.7, "distance_to_its_periodic_image_ang": 4.9, "atoms_from_its_middle_ang": ["Zn 0.01 -2.58 -0.15", "Zn 2.31 -1.51 -0.09", "Zn 0.29 -0.27 0.38", "Zn -0.08 2.12 0.06", "Zn -2.52 2.23 -0.20"], "nearest_slab_atoms_ang": ["N 0.25 -3.62 -1.78", "N 3.03 -2.10 -1.82", "N 0.54 2.46 -1.84", "N -2.23 0.97 -1.81", "Ga -3.78 3.77 -1.62", "Ga 1.44 0.73 -1.76", "Ga -1.28 -0.70 -1.70", "Ga -1.14 2.25 -2.76", "Ga 1.29 -2.30 -2.76", "N -2.09 3.97 -2.75", "Ga -1.47 -3.81 -2.65", "N 0.39 -0.59 -2.79", "Ga -3.94 0.76 -2.65", "Ga 4.15 -0.74 -2.66", "Ga 3.89 -3.72 -2.12"]}, "heaped": {"shape": "planar", "raised_atoms": 1, "distances_between_neighbours_ang": [2.47, 2.52, 2.92, 3.13, 3.33], "each_atom's_nearest_in_the_slab_ang": ["N 1.98", "N 2.06", "N 2.08", "N 1.99", "N 3.87"], "heights_over_the_clean_slab's_highest_atom_but_H_ang": [1.57, 1.59, 1.57, 1.52, 3.42], "largest_move_of_a_slab_atom_but_H_ang": 0.4, "bader_charge_e": 1.17, "atoms'_Hirshfeld_moments_muB": [0.0, 0.0, 0.0, 0.0, 0.0], "moment_of_the_cell_muB": 0.0, "highest_filled_and_lowest_empty_level_on_the_mesh_from_the_vacuum_eV": [-4.43, -3.24], "binding_within_the_cluster_lifted_off_and_frozen_eV": 0.58, "binding_of_that_frozen_cluster_to_the_slab_eV": 5.59, "distance_to_its_periodic_image_ang": 5.1, "atoms_from_its_middle_ang": ["Zn -3.62 -1.96 -0.37", "Zn -0.72 -0.32 -0.34", "Zn 1.83 1.11 -0.36", "Zn 4.59 2.58 -0.41", "Zn -2.08 -1.41 1.48"], "nearest_slab_atoms_ang": ["N -3.04 -3.07 -1.89", "N 5.33 1.45 -1.87", "N -0.24 -1.55 -1.91", "N 2.55 -0.06 -1.92", "Ga 3.77 4.35 -1.83", "Ga -4.58 -0.22 -1.81", "Ga 0.97 2.87 -1.95", "Ga -1.83 1.34 -1.92", "Ga 3.66 1.28 -2.83", "Ga 0.84 -0.22 -2.85", "Ga -1.97 -1.75 -2.83", "Ga -4.75 -3.32 -2.79", "Ga 6.47 2.77 -2.77", "N 2.72 3.00 -2.83", "N -0.08 1.47 -2.84", "N 5.49 4.49 -2.83", "N -2.89 -0.05 -2.84", "N -5.65 -1.56 -2.84"]}}, "lone_adatom": {"binding_against_the_free_atom_eV": {"r²SCAN+rVV10": 1.2, "PBEsol": 1.03, "rev-vdW-DF2": 0.84}, "in_r²SCAN+rVV10": {"each_atom's_nearest_in_the_slab_ang": ["N 2.02"], "heights_over_the_clean_slab's_highest_atom_but_H_ang": [1.53], "largest_move_of_a_slab_atom_but_H_ang": 0.36, "bader_charge_e": 0.33, "atoms'_Hirshfeld_moments_muB": [0.0], "moment_of_the_cell_muB": 0.0, "highest_filled_and_lowest_empty_level_on_the_mesh_from_the_vacuum_eV": [-5.16, -3.6]}}, "free_atom's_unpaired_electrons": {"r²SCAN+rVV10": 0.0, "PBEsol": 0.0, "rev-vdW-DF2": 0.0, "HSE06+D3(BJ)": 0.0}, "bulk_metal_cohesive_energy_eV": {"r²SCAN+rVV10": 1.69, "PBEsol": 1.58, "rev-vdW-DF2": 1.1}, "clean_slab_in_r²SCAN+rVV10": {"band_edges_from_the_vacuum_on_a_2x2_mesh_through_Gamma_eV": [-5.87, -3.91]}, "other_runs": "Those of the lone adatom, the clean slab and the other references are in this pair's record of two atoms, and each smaller cluster's in its own.", "run_times": ["relaxations with a learned potential, and not DFT, 5 runs (101 atoms): 1 to 18 s each on one shared H100.", "search for a cluster's structures on the learned potential PET-MAD-S v1.6.0 (101 atoms): 599 s on 8 vCPUs (AMD EPYC).", "search for a cluster's structures on the learned potential PET-OMat-S v1.0.0 (101 atoms): 453 s on 8 vCPUs (AMD EPYC).", "r²SCAN+rVV10 points of a first look at a cluster, in the DFT code, 10 runs (101 atoms): 11 to 14 s each on one H100.", "r²SCAN+rVV10 points of a first look at a cluster (first steps chosen on PET-MAD-S v1.6.0, corrected to them), in the DFT code, 6 runs (101 atoms): 19 to 20 s each on one H100.", "r²SCAN+rVV10 points of a first look at a cluster (first steps chosen on PET-OMat-S v1.0.0, corrected to them), in the DFT code, 7 runs (101 atoms): 17 to 19 s each on one H100.", "r²SCAN+rVV10 points that relax a cluster (first steps chosen on PET-OMat-S v1.0.0, corrected to them), in the DFT code (101 atoms): 13 s on one H100.", "r²SCAN+rVV10 points that relax a cluster, in the DFT code, 2 runs (101 atoms): 9 to 30 s each on one H100.", "r²SCAN+rVV10 points that relax a cluster, with the search for lower states (first steps chosen on PET-OMat-S v1.0.0, corrected to them), in the DFT code (101 atoms): 23 s on one H100.", "r²SCAN+rVV10 points that relax a cluster, with the search for lower states, in the DFT code (101 atoms): 20 s on one H100.", "PBEsol points that relax a cluster, with the search for lower states (first steps chosen on PET-OMat-S v1.0.0, corrected to them), in the DFT code (101 atoms): 29 s on one H100.", "rev-vdW-DF2 points that relax a cluster, with the search for lower states (first steps chosen on PET-OMat-S v1.0.0, corrected to them), in the DFT code (101 atoms): 22 s on one H100.", "r²SCAN+rVV10 single points of a cluster lifted off its slab, with the search for lower states, in the DFT code, 2 runs (5 atoms): 16 to 19 s each on one H100.", "PBEsol points that relax a cluster, with the search for lower states, in the DFT code (101 atoms): 14 s on one H100.", "rev-vdW-DF2 points that relax a cluster, with the search for lower states, in the DFT code (101 atoms): 18 s on one H100."]}